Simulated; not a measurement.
{"formula": "ZrZnGe", "space_group": "I4/mmm", "property": "plasma frequency and Fermi velocity", "method": {"name": "r²SCAN", "program": "The DFT code and BoltzTraP2 26.3.1", "known_error": "In our tests on 28 metals, its plasma frequencies missed the measured ones by 13% in the median and were mostly too high, most of all in the magnets Fe and FeSn, at 1.7 and 2.6 times the measured."}, "notes": ["BoltzTraP2 interpolated the bands from 180 irreducible k-points. The sums over the Fermi surface are at 300 K, without spin–orbit coupling. The plasma frequency is Drude's, unscreened. All electrons are taken to have one mean free path λ, which isn't calculated. Correlations that make electrons heavier are left out."], "caution": "The crystal's structure or ground state is in some doubt; see the notes after the results.", "structure": {"cell": {"a": 3.89, "c": 13.758}, "sites": [["Zr", "4e", 0, 0, 0.1629], ["Zn", "4c", 0, 0.5, 0], ["Ge", "4e", 0, 0, 0.3601]], "relaxed_in": "r²SCAN", "starting_structure": "a guess, made by putting other elements into another crystal's structure, and relaxing or resizing it with learned potentials"}, "values": {"plasma_frequency_eV": 4.13, "rms_fermi_velocity_1e5_m_per_s": 5.56, "resistivity_times_mean_free_path_1e-16_ohm_m2": 17.7, "lowest_plasma_frequency_eV": 3.11, "highest_plasma_frequency_eV": 4.56, "resistivity_times_mean_free_path_along_best_axis_1e-16_ohm_m2": 15.0, "resistivity_times_mean_free_path_along_worst_axis_1e-16_ohm_m2": 27.6}, "ground_state": {"method": "r²SCAN", "program": "dft", "energy_above_hull_meV_per_atom": 0, "magnetic_order": "none"}, "notes_on_the_results": {"notes": ["The plasma frequency is 4.56 eV in the ab plane and 3.11 along c, with a root mean square of 4.13. On their own k-mesh, these sums have 0.37 states per eV and atom at the Fermi level.", "The resistivity times λ is 15.0 × 10⁻¹⁶ Ω m² in the ab plane and 27.6 along c, with a harmonic mean of 17.7.", "The remaining notes are on the crystal's structure and ground state.", "Learned potentials relaxed some other structures of this formula and put them higher, and DFT didn't calculate them, so one may still be lower."]}, "run_times": {"this_property": ["r²SCAN single point with band energies, 3 runs (6 atoms, 400 k-points): from 12 s (bands at 87 k-points) to 24 s (bands at 320 k-points) on 4 vCPUs (AMD EPYC), summing to 53 s.", "BoltzTraP2, band interpolation and Boltzmann transport, 2 runs (6 atoms, 5 bands): 5 s (180 irreducible k-points) and 6 s (87 irreducible k-points) on 4 vCPUs (Intel Xeon).", "Together these used 4.3 vCPU-minutes."]}}